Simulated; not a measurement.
{"material": "amorphous La₅₉Al₂₂Si₁₉ oxide", "family": "silicate, aluminate and oxynitride glasses", "design": {"Al": 22, "Mg": 0, "Sr": 0, "La": 59, "Y": 0, "Sc": 0, "Ta": 0, "Ti": 0, "nitrogen": 0}, "nominal_atomic_percent": {"La": 22.74, "Al": 8.48, "Si": 7.32, "O": 61.46}, "method": "One small cell of this glass, which a learned potential quenched from the melt. r²SCAN in the DFT code relaxed the atoms without spin, in a cell whose volume the potential had set, and HSE06 was run on the result. A gap lies between a cell's highest filled and lowest empty levels at Γ, so tail and defect states count. The formation energy is from the elements' crystals and O₂ and N₂ molecules, with no correction. The quench is many orders of magnitude faster than any real melt's, and the glass has no hydrogen or pores, so a deposited film may be denser or lighter. This composition may crystallise or unmix when it is really melted.", "check_against_measurements": "None of these values has been checked against measurements.", "atoms_in_the_cell": {"Al": 7, "La": 19, "O": 51, "Si": 6}, "shows_crystalline_order": false, "formation_energy_ev_per_atom": -3.45, "r2scan_gap_ev": 4.28, "hse06_gap_ev": 5.351, "relaxation": {"converged": true, "steps": 6, "energy_change_ev": -0.102, "largest_force_left_ev_per_angstrom": 0.058}, "structure_from_the_learned_potential": {"cubic_cell_side_angstrom": 10.788, "positions_angstrom": {"Al": [[6.839, 6.657, 8.285], [2.773, 8.806, 6.12], [7.224, 5.699, 0.541], [10.285, 9.065, 0.571], [0.6, 0.3, 7.0], [6.182, 8.761, 6.348], [2.047, 6.384, 7.047]], "La": [[8.17, 1.573, 6.516], [6.458, 2.983, 9.393], [1.416, 3.115, 4.679], [1.598, 3.41, 8.374], [9.743, 1.255, 10.086], [2.358, 9.484, 9.369], [4.46, 0.898, 6.58], [8.527, 3.533, 2.947], [9.784, 8.386, 8.114], [4.818, 4.659, 6.312], [2.632, 0.137, 2.564], [6.635, 10.637, 3.565], [2.863, 6.749, 3.472], [6.592, 9.726, 9.957], [4.166, 5.659, 10.242], [4.753, 3.326, 2.672], [10.561, 8.854, 4.259], [7.39, 6.476, 4.36], [10.624, 6.012, 0.918]], "O": [[0.471, 8.186, 10.169], [4.196, 8.176, 10.312], [3.161, 6.898, 5.785], [8.949, 3.347, 8.409], [7.667, 0.965, 9.048], [8.936, 9.549, 10.334], [6.601, 10.645, 6.095], [0.806, 5.297, 6.342], [0.869, 2.734, 10.65], [0.341, 1.998, 6.632], [6.203, 4.516, 4.155], [9.589, 7.09, 5.644], [3.044, 2.917, 6.403], [4.651, 6.79, 1.751], [10.074, 10.055, 6.387], [0.121, 10.61, 1.212], [0.015, 5.188, 9.246], [5.95, 4.457, 0.667], [2.986, 8.739, 1.792], [5.386, 1.553, 0.454], [9.594, 4.525, 4.797], [4.488, 1.11, 3.745], [2.891, 5.401, 8.2], [0.41, 0.986, 3.496], [6.243, 6.754, 6.494], [5.629, 9.368, 1.471], [2.895, 0.463, 0.188], [8.567, 6.1, 8.193], [7.765, 1.841, 4.262], [7.148, 8.514, 7.942], [2.139, 4.921, 0.832], [4.455, 9.166, 6.558], [1.549, 8.037, 7.399], [6.766, 6.963, 10.171], [6.069, 2.655, 7.054], [10.288, 7.992, 1.942], [0.573, 6.355, 3.925], [9.03, 10.26, 3.107], [9.153, 1.663, 1.632], [3.741, 2.782, 9.6], [3.281, 4.511, 4.034], [0.152, 3.926, 2.163], [2.434, 2.579, 2.156], [6.655, 8.563, 4.589], [4.547, 0.315, 9.013], [2.107, 9.017, 4.458], [8.125, 5.84, 2.063], [5.794, 5.156, 8.531], [2.257, 10.493, 6.801], [8.557, 4.783, 10.507], [0.413, 0.043, 8.758]], "Si": [[4.434, 8.306, 1.163], [9.247, 4.837, 8.99], [4.088, 1.312, 10.271], [10.504, 5.8, 5.207], [1.43, 3.458, 1.213], [10.032, 0.558, 2.434]]}}, "structure_relaxed_by_dft": {"cubic_cell_side_angstrom": 10.788, "positions_angstrom": {"Al": [[6.842, 6.643, 8.277], [2.76, 8.817, 6.113], [7.218, 5.708, 0.56], [10.292, 9.063, 0.561], [0.595, 0.301, 6.986], [6.17, 8.742, 6.338], [2.062, 6.395, 7.028]], "La": [[8.147, 1.582, 6.499], [6.46, 2.97, 9.403], [1.438, 3.118, 4.694], [1.596, 3.433, 8.398], [9.76, 1.26, 10.06], [2.388, 9.516, 9.342], [4.457, 0.888, 6.551], [8.569, 3.521, 2.945], [9.8, 8.391, 8.121], [4.804, 4.667, 6.323], [2.602, 0.135, 2.56], [6.611, 10.617, 3.539], [2.883, 6.77, 3.459], [6.596, 9.731, 9.921], [4.203, 5.674, 10.263], [4.774, 3.319, 2.684], [10.539, 8.836, 4.252], [7.38, 6.466, 4.351], [10.6, 5.993, 0.9]], "O": [[0.488, 8.197, 10.16], [4.189, 8.184, 10.32], [3.175, 6.916, 5.77], [8.973, 3.335, 8.43], [7.682, 0.955, 9.036], [8.943, 9.556, 10.329], [6.615, 10.622, 6.058], [0.825, 5.295, 6.335], [0.872, 2.755, 10.672], [0.323, 1.998, 6.653], [6.199, 4.523, 4.188], [9.597, 7.079, 5.657], [3.02, 2.932, 6.421], [4.713, 6.798, 1.742], [10.099, 10.029, 6.36], [0.13, 10.593, 1.233], [0.007, 5.213, 9.247], [5.955, 4.448, 0.69], [3.057, 8.745, 1.845], [5.341, 1.594, 0.494], [9.627, 4.518, 4.803], [4.43, 1.079, 3.807], [2.896, 5.411, 8.188], [0.347, 1.003, 3.516], [6.238, 6.751, 6.493], [5.661, 9.382, 1.437], [2.874, 0.459, 0.172], [8.56, 6.081, 8.185], [7.705, 1.864, 4.224], [7.156, 8.508, 7.937], [2.17, 4.918, 0.855], [4.444, 9.164, 6.591], [1.542, 8.039, 7.381], [6.751, 6.949, 10.167], [6.062, 2.644, 7.059], [10.286, 7.977, 1.916], [0.585, 6.361, 3.931], [9.009, 10.246, 3.088], [9.132, 1.646, 1.604], [3.715, 2.796, 9.621], [3.293, 4.503, 4.047], [0.17, 3.919, 2.186], [2.453, 2.571, 2.162], [6.57, 8.535, 4.557], [4.565, 0.353, 9.036], [2.079, 9.038, 4.451], [8.136, 5.826, 2.073], [5.781, 5.147, 8.538], [2.257, 10.516, 6.78], [8.551, 4.791, 10.506], [0.4, 10.783, 8.737]], "Si": [[4.476, 8.31, 1.165], [9.245, 4.834, 8.991], [4.073, 1.333, 10.294], [10.521, 5.804, 5.208], [1.446, 3.464, 1.233], [10.01, 0.549, 2.424]]}}, "run_times": ["a learned potential's quench at 7 K/ps in LAMMPS, 4 melts to a run, 4 runs (397 to 402 atoms): 2,365 to 2,441 s each on 4 vCPUs (Intel Xeon).", "a learned potential's quench of 6 small cells in LAMMPS (83 atoms): 297 s on 4 vCPUs (AMD EPYC).", "r²SCAN relaxation, 6 runs (78 to 83 atoms): 31 to 94 s each on 16 vCPUs (AMD EPYC, Intel Xeon).", "r²SCAN single point, 6 runs (78 to 83 atoms): 7 to 15 s each on 16 vCPUs (AMD EPYC, Intel Xeon).", "HSE06 single point, 6 runs (78 to 83 atoms): 17 to 52 s each on 16 vCPUs (AMD EPYC, Intel Xeon)."]}